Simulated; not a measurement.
{"material": "R-3m Bi(0001) on Fm-3m ScN(100)", "family": "metals on semiconductors and insulators", "design": {"substrate": "ScN", "film": "Bi", "fit": 1}, "method": "One abrupt interface between two stoichiometric slabs in vacuum, at 0 K, with the film strained to the substrate. Indices are on the axes of each space group's standard setting. Each crystal was relaxed beforehand in r²SCAN+rVV10 in VASP. The learned potential PET-MAD ranked its faces and endings, and with D3 chose the arrangement, and but for magnetic metals and some other magnets set the film's thinning and inner displacements and each slab's far face, which DFT holds as they are. r²SCAN+rVV10 in our DFT code (PAW, 480 eV, dipole correction) relaxed up to 6 Å on each side of the interface, and the same atoms of each slab alone, for up to three pairs of endings. The values are those of the pair with the highest work of separation less the cost of its two cuts, which is the potential's less what the bare slabs gain in DFT. Band edges are those of the unstrained bulk crystals in HSE06, plus any spin–orbit shift from r²SCAN in VASP, lined up by the atoms' potentials in each slab's middle, and followed to the interface along any field there.", "check_against_measurements": {"summary": "The barriers were compared with published measurements on 249 pairs, whatever face was measured and with a pair's two barriers related by its measured gap, and were 0.45 eV off for electrons and 0.53 for holes (root mean square), with the largest misses on wide gaps. Their differences between two substrates under one metal beat predicting none, though for electrons only narrowly without the gaps of over 5 eV, but those between two metals on one substrate didn't: they were 0.44 eV off against 0.38, though 70% of those measured at 0.2 eV or more had the right sign. The works were compared with those of 62 pairs, mostly from liquid drops on ceramics or glass and then raised by 28% (the median by which the solid metals' calculated surface energies exceed their liquids' measured surface tensions), and were 0.76 J/m² too high on average, most of all on nitrides, SiC and diamond, and their differences were worse than predicting none (1.04 against 0.54 J/m²). The dipole is unchecked. Where two metals' barriers were calculated to differ by 0.65 eV or more, the measured difference was typically a third of that, so a ranking of metals is the calculation's, and may not hold in real contacts. The 25 electron barriers that were calculated at 0.6 eV or less, with 1.5 eV or more for holes, were 0.5 eV too low on average. About a fifth of the library was added after this comparison: most of its magnets, ordered alloys and semimetals, every crystal of over 24 atoms, and those with Pr, Nd or a noble gas. Eleven electron barriers with those metals, seven of them Cr's, were then 0.77 eV off, or 0.43 without Cr on BN, which was 2.2 eV too low. Three more were stopped unfinished.", "properties": {"electron barrier": {"bar": "missed, with an error in a change of substrate of 0.63 eV, against a bar of 0.40 and 1.31 for predicting no change", "least_change_taken_as_resolved": "0.65 eV"}, "hole barrier": {"bar": "missed, with an error in a change of substrate of 0.80 eV, against a bar of 0.40 and 1.71 for predicting no change", "least_change_taken_as_resolved": "0.8 eV"}}, "failed": {"a barrier's change between two metals on one substrate": "an error of 0.44 eV, against a bar of 0.40 and 0.38 for predicting no change", "work of separation": "an error in a change of 1.04 J/m², against a bar of 0.45 and 0.54 for predicting no change"}}, "known_limit": "Against measurements of liquid metals on crystals with a gap, this method's works of separation did worse than predicting no change. They are those of ideal, clean faces, and can be many times the measured ones, above all on diamond, SiC and nitrides. Our DFT code often warns that a k-mesh, which is shifted off Γ, lacks the crystal's symmetry. For 107 bulk crystals with that warning, the HSE06 gaps were within 0.1 eV of VASP's. Its effect on the slabs is untested.", "warnings": ["Nothing tests how far the two crystals would react in time, or whether this interface could be grown. Other faces, endings or oxygen contents can give very different values."], "caution": "Some of these results are doubtful; see the notes after them.", "substrate": {"formula": "ScN", "space_group": "Fm-3m", "lattice_lengths_A": [4.503, 4.503, 4.503], "face": "(100)", "cells_in_the_ending": 1, "outer_planes_before_relaxing": "ScN, ScN at 2.3 Å", "on_the_relaxed_bare_face": "each element's outermost atom lies at a depth of 0.0 Å for N and 0.0 Å for Sc", "hse06_gap_eV": 0.92, "r2scan_rvv10_gap_without_spin_orbit_coupling_eV": 0.32, "spin_orbit_coupling_included": false, "bare_ionisation_energy_eV": 4.22, "bare_electron_affinity_eV": 3.3}, "film": {"formula": "Bi", "space_group": "R-3m", "lattice_lengths_A": [4.524, 4.524, 12.052], "face": "(0001)", "cells_in_the_ending": 1, "outer_planes_before_relaxing": "Bi, Bi at 1.6 Å", "note": "The lattice lengths are the unstrained crystal's, and the bare levels the strained film's.", "bare_work_function_eV": 3.95}, "fit": "3 cells of Bi(0001) on 5 of ScN(100), with [1-210] along [001], in 50.7 Å² and 118 atoms; the film is strained by −0.4% and −4.2% in the plane and +3.7% along its normal", "values": {"electron_barrier_eV": 0.23, "hole_barrier_eV": 0.69, "work_of_separation_J_per_m2": 0.45, "shortest_distance_across_A": 3.17, "interface_dipole_eV": 0.42}, "standard_errors": {"electron_barrier_eV": 0.2, "hole_barrier_eV": 0.2, "interface_dipole_eV": 0.2}, "definitions": {"electron_barrier_eV": "The substrate's conduction edge less the Fermi level.", "hole_barrier_eV": "The Fermi level less the substrate's valence edge.", "work_of_separation_J_per_m2": "The energy to part the interface into two relaxed slabs, with the film still strained.", "shortest_distance_across_A": "The shortest distance between an atom of the substrate and one of the film.", "interface_dipole_eV": "How far joining raises the film's levels against the substrate's, from where a common vacuum level puts them.", "standard_errors": "Rough allowances for tied endings, a field in a slab, charge in r²SCAN's bands or a semimetal's gap on the k-mesh. They aren't statistical, and leave out the method's own error."}, "search": ["the learned potential PET-MAD, with D3's dispersion, relaxed 32 placings, and has a work of separation of 0.62 J/m² for this one", "ScN ends, before relaxing and in one cell of its face, in ScN, ScN at 2.3 Å", "Bi ends, before relaxing and in one cell of its face, in Bi, Bi at 1.6 Å"], "other_endings": [], "bonding": "shortest distance across 3.17 Å (Bi–N, the film's atom first); contacts within 1.17 times their covalent radii and 0.7 Å of both atoms' shortest: Bi–Sc 5.9 per nm² at 3.29–3.41 Å", "structure": {"cell_A": [[3.184, 3.184, 0.0], [-9.553, 6.369, 0.0], [0.0, 0.0, 48.0]], "symbols": "Sc N Sc N Sc N Sc N Sc N Sc N Sc N Sc N Sc N Sc N Sc N Sc N Sc N Sc N Sc N Sc N Sc N Sc N Sc N Sc N Sc N Sc N Sc N Sc N Sc N Sc N Sc N Sc N Sc N Sc N Sc N Sc N Sc N Sc N Sc N Sc N Sc N Sc N Sc N Sc N Sc N Sc N Sc N Sc N Sc N Sc N Sc N Sc N Sc N Sc N Bi Bi Bi Bi Bi Bi Bi Bi Bi Bi Bi Bi Bi Bi Bi Bi Bi Bi", "substrate_atoms": 100, "positions_from_the_learned_potential_A": [[-4.78, 7.96, 7.33], [-6.37, 6.37, 7.3], [-6.37, 6.37, 9.5], [-4.78, 7.96, 9.48], [-4.78, 7.96, 11.72], [-6.37, 6.37, 11.72], [-6.37, 6.37, 13.97], [-4.78, 7.96, 13.97], [-4.78, 7.96, 16.22], [-6.37, 6.37, 16.22], [-6.37, 6.37, 18.47], [-4.78, 7.96, 18.47], [-4.78, 7.96, 20.72], [-6.37, 6.37, 20.72], [-6.37, 6.37, 22.94], [-4.78, 7.96, 22.93], [-4.77, 7.96, 25.16], [-6.37, 6.37, 25.17], [-6.37, 6.37, 27.34], [-4.79, 7.98, 27.32], [-1.59, 4.78, 7.33], [-3.18, 3.18, 7.3], [-3.18, 3.18, 9.5], [-1.59, 4.78, 9.48], [-1.59, 4.78, 11.72], [-3.18, 3.18, 11.72], [-3.18, 3.18, 13.97], [-1.59, 4.78, 13.97], [-1.59, 4.78, 16.22], [-3.18, 3.18, 16.22], [-3.18, 3.18, 18.47], [-1.59, 4.78, 18.47], [-1.59, 4.78, 20.72], [-3.18, 3.18, 20.72], [-3.18, 3.18, 22.94], [-1.59, 4.78, 22.94], [-1.59, 4.78, 25.18], [-3.19, 3.18, 25.18], [-3.18, 3.18, 27.39], [-1.59, 4.78, 27.35], [-4.78, 4.78, 7.33], [-3.18, 6.37, 7.3], [-3.18, 6.37, 9.5], [-4.78, 4.78, 9.48], [-4.78, 4.78, 11.72], [-3.18, 6.37, 11.72], [-3.18, 6.37, 13.97], [-4.78, 4.78, 13.97], [-4.78, 4.78, 16.22], [-3.18, 6.37, 16.22], [-3.18, 6.37, 18.47], [-4.78, 4.78, 18.47], [-4.78, 4.78, 20.72], [-3.18, 6.37, 20.72], [-3.18, 6.37, 22.94], [-4.78, 4.78, 22.94], [-4.77, 4.77, 25.18], [-3.18, 6.37, 25.18], [-3.18, 6.36, 27.36], [-4.78, 4.78, 27.35], [-7.96, 7.96, 7.33], [-6.37, 9.55, 7.3], [-9.55, 6.37, 9.5], [1.59, 1.59, 9.48], [1.59, 1.59, 11.72], [0.0, 0.0, 11.72], [0.0, 0.0, 13.97], [1.59, 1.59, 13.97], [1.59, 1.59, 16.22], [0.0, 0.0, 16.22], [0.0, 0.0, 18.47], [-7.96, 7.96, 18.47], [1.59, 1.59, 20.72], [-9.55, 6.37, 20.72], [3.18, 3.19, 22.94], [1.59, 1.59, 22.93], [1.59, 1.6, 25.16], [-0.0, 0.0, 25.17], [3.18, 3.19, 27.33], [-7.95, 7.95, 27.32], [-1.59, 1.59, 7.33], [0.0, 3.18, 7.3], [0.0, 3.18, 9.5], [-1.59, 1.59, 9.48], [-1.59, 1.59, 11.72], [-0.0, 3.18, 11.72], [0.0, 3.18, 13.97], [-1.59, 1.59, 13.97], [-1.59, 1.59, 16.22], [0.0, 3.18, 16.22], [0.0, 3.18, 18.47], [-1.59, 1.59, 18.47], [-1.59, 1.59, 20.72], [0.0, 3.18, 20.72], [-0.0, 3.19, 22.94], [-1.59, 1.59, 22.94], [-1.6, 1.6, 25.17], [-0.0, 3.19, 25.18], [-0.0, 3.18, 27.37], [-1.59, 1.59, 27.35], [-5.9, 9.08, 40.7], [-6.64, 6.63, 39.05], [1.1, 2.07, 36.43], [-6.0, 9.16, 34.78], [-1.45, 1.45, 32.28], [0.91, 2.27, 30.56], [-4.84, 4.83, 40.7], [-2.39, 5.57, 39.05], [-4.21, 7.38, 36.43], [-4.95, 4.93, 34.79], [-6.75, 6.74, 31.98], [-4.23, 7.4, 30.41], [-0.6, 3.77, 40.7], [-1.33, 1.32, 39.05], [-3.15, 3.13, 36.43], [-0.7, 3.86, 34.79], [-2.53, 5.71, 32.26], [-3.25, 3.24, 30.65]], "relaxed_positions_A": [[-4.78, 7.96, 7.33], [-6.37, 6.37, 7.3], [-6.37, 6.37, 9.5], [-4.78, 7.96, 9.48], [-4.78, 7.96, 11.72], [-6.37, 6.37, 11.72], [-6.37, 6.37, 13.97], [-4.78, 7.96, 13.97], [-4.78, 7.96, 16.22], [-6.37, 6.37, 16.22], [-6.37, 6.37, 18.47], [-4.78, 7.96, 18.47], [-4.78, 7.96, 20.72], [-6.37, 6.37, 20.72], [-6.37, 6.37, 22.96], [-4.78, 7.96, 22.96], [-4.78, 7.96, 25.2], [-6.37, 6.37, 25.21], [-6.37, 6.37, 27.38], [-4.79, 7.98, 27.38], [-1.59, 4.78, 7.33], [-3.18, 3.18, 7.3], [-3.18, 3.18, 9.5], [-1.59, 4.78, 9.48], [-1.59, 4.78, 11.72], [-3.18, 3.18, 11.72], [-3.18, 3.18, 13.97], [-1.59, 4.78, 13.97], [-1.59, 4.78, 16.22], [-3.18, 3.18, 16.22], [-3.18, 3.18, 18.47], [-1.59, 4.78, 18.47], [-1.59, 4.78, 20.72], [-3.18, 3.18, 20.72], [-3.18, 3.18, 22.96], [-1.59, 4.78, 22.96], [-1.59, 4.78, 25.21], [-3.19, 3.19, 25.21], [-3.18, 3.18, 27.41], [-1.59, 4.78, 27.39], [-4.78, 4.78, 7.33], [-3.18, 6.37, 7.3], [-3.18, 6.37, 9.5], [-4.78, 4.78, 9.48], [-4.78, 4.78, 11.72], [-3.18, 6.37, 11.72], [-3.18, 6.37, 13.97], [-4.78, 4.78, 13.97], [-4.78, 4.78, 16.22], [-3.18, 6.37, 16.22], [-3.18, 6.37, 18.47], [-4.78, 4.78, 18.47], [-4.78, 4.78, 20.72], [-3.18, 6.37, 20.72], [-3.18, 6.37, 22.96], [-4.78, 4.78, 22.96], [-4.77, 4.77, 25.21], [-3.19, 6.37, 25.21], [-3.18, 6.36, 27.4], [-4.78, 4.78, 27.39], [-7.96, 7.96, 7.33], [-6.37, 9.55, 7.3], [-9.55, 6.37, 9.5], [1.59, 1.59, 9.48], [1.59, 1.59, 11.72], [0.0, 0.0, 11.72], [0.0, 0.0, 13.97], [1.59, 1.59, 13.97], [1.59, 1.59, 16.22], [0.0, 0.0, 16.22], [0.0, 0.0, 18.47], [-7.96, 7.96, 18.47], [1.59, 1.59, 20.72], [-9.55, 6.37, 20.72], [3.18, 3.19, 22.96], [1.59, 1.59, 22.96], [1.59, 1.6, 25.2], [-0.0, 0.0, 25.21], [3.18, 3.19, 27.38], [-7.95, 7.95, 27.38], [-1.59, 1.59, 7.33], [0.0, 3.18, 7.3], [0.0, 3.18, 9.5], [-1.59, 1.59, 9.48], [-1.59, 1.59, 11.72], [0.0, 3.18, 11.72], [0.0, 3.18, 13.97], [-1.59, 1.59, 13.97], [-1.59, 1.59, 16.22], [0.0, 3.18, 16.22], [0.0, 3.18, 18.47], [-1.59, 1.59, 18.47], [-1.59, 1.59, 20.72], [0.0, 3.18, 20.72], [-0.0, 3.19, 22.96], [-1.59, 1.59, 22.96], [-1.6, 1.6, 25.21], [-0.0, 3.19, 25.21], [-0.01, 3.19, 27.41], [-1.59, 1.59, 27.39], [-5.91, 9.08, 40.71], [-6.64, 6.63, 39.05], [1.09, 2.07, 36.44], [-5.99, 9.16, 34.78], [-1.43, 1.41, 32.32], [0.93, 2.24, 30.54], [-4.85, 4.83, 40.71], [-2.4, 5.57, 39.05], [-4.22, 7.38, 36.44], [-4.94, 4.92, 34.79], [-6.75, 6.74, 32.03], [-4.21, 7.39, 30.45], [-0.6, 3.77, 40.71], [-1.34, 1.32, 39.05], [-3.15, 3.13, 36.44], [-0.7, 3.86, 34.78], [-2.52, 5.69, 32.33], [-3.22, 3.21, 30.7]], "largest_force_eV_per_A": 0.025}, "notes_on_the_results": {"warnings": ["The Fermi level has reached r²SCAN's own conduction band, whose carriers hold it back, so the barriers are less sure. The edges are read just behind the relaxed atoms.", "Bi has few states at its Fermi level, which its faces, strain or doping can therefore move, and it's calculated without spin–orbit coupling."]}, "run_times": ["structure search with the learned potential PET-MAD and D3 (118 atoms): 113 s on 16 vCPUs (Intel Xeon).", "r²SCAN+rVV10 potentials and edges of a bulk crystal in our DFT code (2 atoms): 3 s on 16 vCPUs (AMD EPYC).", "HSE06 band edges of a bulk crystal in our DFT code (2 atoms): 4 s on 16 vCPUs (AMD EPYC).", "r²SCAN+rVV10 relaxation of a slab in our DFT code, 3 runs (18 to 118 atoms): 34 to 269 s each on 16 vCPUs (Intel Xeon).", "r²SCAN+rVV10 single point of a slab in our DFT code, 2 runs (100 to 118 atoms): 146 to 396 s each on 60 vCPUs (AMD EPYC, Intel Xeon).", "r²SCAN+rVV10 single point of a slab in our DFT code (18 atoms): 44 s on 16 vCPUs (AMD EPYC)."]}